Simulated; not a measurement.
{"formula": "SrPtPoO6", "space_group": "P312", "property": "Bader charges", "method": {"name": "r²SCAN, with Bader's analysis of the density", "program": "our DFT code", "known_error": "In our tests on over 100 crystals, our DFT code's and VASP's mean charges of an element differed by 0.01 e in the median, and by about 0.3 e at most, in perchlorates, where our DFT code's match a calculation with all the electrons."}, "notes": ["A Bader charge is not an oxidation state: in a salt it's usually smaller, and in an alloy it also counts how the atoms share the space.", "Our own script averages the atoms' charges, and gives any maximum of the density on a bond between two like atoms of a non-metal or metalloid to those atoms.", "The values leave out spin–orbit coupling.", "The remaining notes are on the crystal's structure and ground state.", "Nearly all the compounds of Po from which the hull is built are copies of like elements' compounds, so a missing competing phase is likelier than usual.", "In our tests on compounds of Rh, Ir, Pd, Pt or Au with oxygen or a halogen, the gap in r²SCAN was typically 30 to 50% narrower than HSE06's, which may itself be too wide."], "structure": {"cell": {"a": 5.383, "c": 5.378}, "sites": [["Sr", "1a", 0, 0, 0], ["Pt", "1d", "1/3", "2/3", 0.5], ["Po", "1f", "2/3", "1/3", 0.5], ["O", "6l", 0.0128, 0.3719, 0.706]], "relaxed_in": "r²SCAN", "starting_structure": "a guess, made by putting other elements into another crystal's structure, with its cell estimated from like compounds, by learned potentials and a fit to DFT's volumes"}, "values": {"mean_charges_e": {"Sr": 1.71, "Pt": 1.72, "Po": 2.84, "O": -1.05}, "mean_basin_volumes_Å3": {"Sr": 17.8, "Pt": 12.3, "Po": 12.8, "O": 15.3}}, "ground_state": {"method": "r²SCAN", "program": "our DFT code", "energy_above_hull_meV_per_atom": 0, "magnetic_order": "none"}, "run_times": {"this_property": ["Our DFT code, r²SCAN single point with Bader charges (9 atoms, 7×7×7 k-mesh): 23 s on 4 vCPUs (Intel Xeon)."]}}